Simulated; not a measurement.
{"formula": "CuCoSe4", "space_group": "P2_1/c", "property": "plasma frequency and Fermi velocity", "method": {"name": "r²SCAN", "program": "The DFT code and BoltzTraP2 26.3.1", "known_error": "In our tests on 28 metals, its plasma frequencies missed the measured ones by 13% in the median and were mostly too high, most of all in the magnets Fe and FeSn, at 1.7 and 2.6 times the measured."}, "notes": ["BoltzTraP2 interpolated the bands from 275 irreducible k-points. The sums over the Fermi surface are at 300 K, without spin–orbit coupling. The plasma frequency is Drude's, unscreened. All electrons are taken to have one mean free path λ, which isn't calculated. Correlations that make electrons heavier are left out.", "These are the figures of the magnetic order that is given, and can change much with that order.", "The remaining notes are on the crystal's structure and ground state.", "Without a U, r²SCAN can turn an insulating sulfide or selenide with moments into a metal, as r²SCAN did GaV₄S₈ in our tests, though most such metals had no gap in HSE06 either.", "r²SCAN can give a metal moments that are too large, or that the real one lacks, and can choose the wrong order."], "structure": {"cell": {"a": 6.083, "b": 5.94, "c": 5.953, "beta": 91.32}, "sites": [["Cu", "2a", 0, 0, 0], ["Co", "2d", 0.5, 0, 0.5], ["Se", "4e", 0.1238, 0.1072, 0.3906], ["Se", "4e", 0.3983, 0.6257, 0.374]], "relaxed_in": "r²SCAN", "starting_structure": "a guess, made by putting other elements into another crystal's structure, and relaxing or resizing it with learned potentials"}, "values": {"plasma_frequency_eV": 2.38, "rms_fermi_velocity_1e5_m_per_s": 3.36, "resistivity_times_mean_free_path_1e-16_ohm_m2": 32.4, "lowest_plasma_frequency_eV": 2.32, "highest_plasma_frequency_eV": 2.49, "resistivity_times_mean_free_path_along_best_axis_1e-16_ohm_m2": 31.7, "resistivity_times_mean_free_path_along_worst_axis_1e-16_ohm_m2": 33.1, "spin_polarisation_of_current_percent": 43}, "ground_state": {"method": "r²SCAN", "program": "dft", "energy_above_hull_meV_per_atom": 18, "magnetic_order": "ferromagnetic"}, "notes_on_the_results": {"notes": ["The plasma frequency is 2.49 eV at 14° from [101], 2.33 along b and 2.32 at 13° from [10−1], with a root mean square of 2.38.", "The resistivity times λ is 31.7 × 10⁻¹⁶ Ω m² along b, 32.5 at 15° from a and 33.1 at 15° from the normal to the ab plane, with a harmonic mean of 32.4.", "The mean plasma frequency is 2.01 eV for the majority spin and 1.27 eV for the minority spin, which add in squares. In these sums the two spins have 0.28 and 0.06 states per eV and atom, with root-mean-square velocities of 3.15 and 4.15 × 10⁵ m/s. With one relaxation time, the current's spin polarisation is 43%, in favour of the majority spin."]}, "run_times": {"this_property": ["r²SCAN single point with band energies, 3 runs (12 atoms, 512 k-points, spin-polarised): from 58 s (bands at 109 k-points) to 90 s (bands at 320 k-points) on 16 vCPUs, summing to 3.7 min.", "BoltzTraP2, band interpolation and Boltzmann transport, 2 runs (12 atoms, 8 bands): 5 s (109 irreducible k-points) and 5 s (275 irreducible k-points) on 4 vCPUs (AMD EPYC).", "Together these used 60 vCPU-minutes."]}}